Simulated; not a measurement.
{"series": "The slip by 1/2[1 -1 1] on (1 1 0) in B2 CoAl, by biaxial strain", "what_changes": "the biaxial strain", "about": "These values are gathered from the members' own records, and the series may have further members that aren't given here. A pair of members is compared in the methods that have both. The methods disagree on it if two put it in opposite orders, each by more than any stated margin, and it's otherwise too close to tell if one is within that margin. Signs are counted likewise. A percentage is null where the mean size is within the margin. Agreement between methods doesn't show that they're right.", "quantities": [{"quantity": "the highest energy on the straight path, in mJ/m²", "methods_and_checks": [{"for": ["−2% of biaxial strain", "+2% of biaxial strain"], "about": "r²SCAN relaxed a member in the DFT code, with plane waves and PAW, and any other functional is a single point on that structure, scaled to its own volume but for HSE06 and TASK. The strain lies in the fault's plane, and the crystal is free along the normal. The energy of slip hasn't been checked against measurements. The effect of strain or of carriers hasn't been checked against measurements."}, {"for": ["none"], "about": "r²SCAN relaxed a member in the DFT code, with plane waves and PAW, and any other functional is a single point on that structure, scaled to its own volume but for HSE06 and TASK. The energy of slip hasn't been checked against measurements."}], "members": [{"member": "−2% of biaxial strain", "r2SCAN": 1647.0, "PBEsol": 1423.0, "RPBE": 1277.0, "LDA": 1481.0}, {"member": "none", "r2SCAN": 1637.0, "PBEsol": 1424.0, "RPBE": 1276.0, "LDA": 1486.0}, {"member": "+2% of biaxial strain", "note": "The free path is highest at its end, so no barrier holds the fault there. Before that it peaks near 0.5 of the vector, at about 1464 mJ/m² in r²SCAN, and dips.", "r2SCAN": 1620.0, "PBEsol": 1418.0, "RPBE": 1269.0, "LDA": 1486.0}], "agreement": {"margin": 5.0, "all methods": {"on_each_member's_sign": {"agree": 3, "disagree": 0}, "on_each_pair's_order": {"agree": 0, "disagree": 0, "too_close_to_tell": 3}}, "PBEsol against r2SCAN": {"on_each_member's_sign": {"agree": 3, "disagree": 0}, "on_each_pair's_order": {"agree": 1, "disagree": 0, "too_close_to_tell": 2}, "mean_difference": -213.0, "mean_absolute_difference_as_percent_of_the_mean_size": 13.0, "mean_absolute_difference_in_changes_between_members_as_percent_of_their_mean_size": 81.5}, "RPBE against r2SCAN": {"on_each_member's_sign": {"agree": 3, "disagree": 0}, "on_each_pair's_order": {"agree": 2, "disagree": 0, "too_close_to_tell": 1}, "mean_difference": -361.0, "mean_absolute_difference_as_percent_of_the_mean_size": 22.1, "mean_absolute_difference_in_changes_between_members_as_percent_of_their_mean_size": 70.4}, "LDA against r2SCAN": {"on_each_member's_sign": {"agree": 3, "disagree": 0}, "on_each_pair's_order": {"agree": 0, "disagree": 0, "too_close_to_tell": 3}, "mean_difference": -150.0, "mean_absolute_difference_as_percent_of_the_mean_size": 9.2, "mean_absolute_difference_in_changes_between_members_as_percent_of_their_mean_size": 118.5}}}, {"quantity": "the highest energy on the path that relaxes sideways, in mJ/m²", "methods_and_checks": [{"for": ["−2% of biaxial strain", "+2% of biaxial strain"], "about": "r²SCAN relaxed a member in the DFT code, with plane waves and PAW, and any other functional is a single point on that structure, scaled to its own volume but for HSE06 and TASK. The strain lies in the fault's plane, and the crystal is free along the normal. The energy of slip hasn't been checked against measurements. The effect of strain or of carriers hasn't been checked against measurements."}, {"for": ["none"], "about": "r²SCAN relaxed a member in the DFT code, with plane waves and PAW, and any other functional is a single point on that structure, scaled to its own volume but for HSE06 and TASK. The energy of slip hasn't been checked against measurements."}], "members": [{"member": "−2% of biaxial strain", "r2SCAN": 1516.0, "PBEsol": 1291.0, "RPBE": 1155.0, "LDA": 1332.0}, {"member": "none", "r2SCAN": 1493.0, "PBEsol": 1276.0, "RPBE": 1139.0, "LDA": 1321.0}, {"member": "+2% of biaxial strain", "note": "The free path is highest at its end, so no barrier holds the fault there. Before that it peaks near 0.5 of the vector, at about 1464 mJ/m² in r²SCAN, and dips.", "r2SCAN": 1500.0, "PBEsol": 1373.0, "RPBE": 1235.0, "LDA": 1459.0}], "agreement": {"margin": 5.0, "all methods": {"on_each_member's_sign": {"agree": 3, "disagree": 0}, "on_each_pair's_order": {"agree": 2, "disagree": 1}}, "PBEsol against r2SCAN": {"on_each_member's_sign": {"agree": 3, "disagree": 0}, "on_each_pair's_order": {"agree": 2, "disagree": 1}, "mean_difference": -190.0, "mean_absolute_difference_as_percent_of_the_mean_size": 12.6, "mean_absolute_difference_in_changes_between_members_as_percent_of_their_mean_size": 426.1}, "RPBE against r2SCAN": {"on_each_member's_sign": {"agree": 3, "disagree": 0}, "on_each_pair's_order": {"agree": 2, "disagree": 1}, "mean_difference": -327.0, "mean_absolute_difference_as_percent_of_the_mean_size": 21.7, "mean_absolute_difference_in_changes_between_members_as_percent_of_their_mean_size": 417.4}, "LDA against r2SCAN": {"on_each_member's_sign": {"agree": 3, "disagree": 0}, "on_each_pair's_order": {"agree": 2, "disagree": 1}, "mean_difference": -132.0, "mean_absolute_difference_as_percent_of_the_mean_size": 8.8, "mean_absolute_difference_in_changes_between_members_as_percent_of_their_mean_size": 621.7}}}]}